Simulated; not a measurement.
{"property": "cleavage with guests", "host": "Fe", "host_structure": "bcc", "plane": "(1 0 0)", "guest": "Sb on Fe sites", "coverage": "3.22 per nm², which is 1 in 4 of the plane's own cells", "series": ["The cleavage of bcc Fe on (1 0 0), with guests on Fe sites, 1 in 4 cells", "The cleavage of bcc Fe on (1 0 0), with Sb on Fe sites"], "definition": "The guests lie in an ordered sheet at the cut. The work of separation is the energy to part the crystal at a cut, per unit area, and so is the sum of the two new faces' energies. The rigid one moves the two sides apart with no atom relaxed, and the traction is its slope with the opening. The relaxed work's change for each guest is the guest's energy on the new face less that in the crystal, which is the segregation energy in Rice and Wang's theory of embrittlement. A negative one weakens the crystal. The number of guests is fixed, as in a fast fracture, and every cell is neutral. The relaxed work takes them from their lowest form in the crystal to their lowest on a face, and the rigid one parts the crystal as it has relaxed around them. The rigid values are those of one cut. The cut one layer further along, or one that leaves the guests on the other half, can be weaker. Other defects of the same atoms in the crystal, such as an interstitial guest beside a vacancy, weren't searched, and may be lower. The z axis is the plane's normal, so a slab's upper face is (1 0 0).", "method": "PBEsol in VASP 6.6.1 (a patched build), on 40 sites that are 13.9 Å thick, in a cell of 5.58 × 5.58 Å, with about 12.5 Å of vacuum once they're apart. The learned potential PET-OMat ranked the plane's cuts, of which PBEsol's lowest was taken, and searched the clean faces for a reconstruction in this cell. It then relaxed the guest from the faces' outermost Fe sites, and from each sort of Fe site in the crystal, in 22 relaxations. PBEsol relaxed the lowest forms, and every value and structure here is DFT's. In the crystal the plane's lattice and the cell's lean were held, and its height relaxed on the coarser mesh, so the traction at no opening isn't quite zero. The guest was given no moment of its own in its relaxations. Proposed forms in which a layer peels off, or a whole dense plane of a clean face slides onto other sites, were left out, since in a metastable crystal they begin another phase. The slab's middle, with 8 of its atoms, was held as in the crystal. The rest was relaxed on 25 k-points, and the energy is on 64 k-points, with Methfessel–Paxton smearing of 0.16 eV and, where its faces differ, a dipole correction. A relaxation had that only if the slab has a gap and its two vacuum levels differ by over 1 eV. The closed cell has the same points in the plane, and its cut was opened by lengthening its third vector, with fewer points along that as it opens, which can move the curve's tail by up to 3% of the work. All values are from plane waves to 600 eV and the PAW datasets Fe_sv_GW and Sb_d_GW. Stresses were corrected for the basis's Pulay stress. The runs had collinear spin, from a ferromagnetic start. r²SCAN, RPBE and r²SCAN+rVV10 repeated the key energies, and the traction at PBEsol's peak, as single points on its structures, strained to their own lattices, but for r²SCAN+rVV10, which is on r²SCAN's. The other functionals had the starting moments of PBEsol's magnetic states, and tried no others. Bader's charges are from critic2. Neighbours are listed out to 2.95 Å, or to 1.22 times the nearest one's distance if that is more, and gaps are those on the k-mesh. There is no spin–orbit coupling, zero-point motion or temperature.", "known_errors": "On the cases calculated so far, the main method missed its check against published measurements, most of them taken from abstracts or at second hand: against solutes' measured enthalpies of segregation to elements' surfaces, the sign was right in 63 of 69. The size was off by 85% (0.33 eV) at the median of 30, and typically 1.7 times the measured one, and the order was right in 87% of the pairs whose measurements differ by over 30%. In a few tests, a finer k-mesh, a thicker slab or single points in a second code, our DFT code, moved a guest's change in the relaxed work by about 0.01 eV, or under 1% of its cell's work. A harder search of 9 random cases moved none by over 0.01 eV. Those forms are included, but a face, or a guest on a site, may have a lower one too. The changes in the rigid work and the traction depend far more on the guest's form, and on how it lies to the cut: with N in AlN, two equally low forms give the first as 0.0 and −1.0 eV. r²SCAN overstates ferromagnetic metals' moments, so PBEsol is the main method here.", "doubts": ["Some of these results are doubtful; see the notes after them."], "change_in_the_relaxed_work_eV_per_guest": {"PBEsol": -2.8, "r2SCAN": -2.17, "RPBE": -2.35, "r2SCAN+rVV10": null}, "agreement_on_that_change": "The methods agree on the sign. They span 0.63 eV, or 26% of their mean size.", "change_in_the_relaxed_work_percent": {"PBEsol": -23.3, "r2SCAN": -22.2, "RPBE": -26.2, "r2SCAN+rVV10": null}, "change_in_the_rigid_work_eV_per_guest": {"PBEsol": -2.25, "r2SCAN": -1.6, "RPBE": -1.84, "r2SCAN+rVV10": null}, "change_in_the_peak_traction_percent": {"PBEsol": -19.1, "r2SCAN": -17.5, "RPBE": -17.9, "r2SCAN+rVV10": null}, "agreement_on_the_traction's_change": "The methods agree on the sign. They span 1.6 percentage points, or 9% of their mean size.", "relaxed_work_of_separation_J_per_m2": {"with_guests": {"PBEsol": 4.76, "r2SCAN": 3.71, "RPBE": 3.24, "r2SCAN+rVV10": 4.33}, "clean": {"PBEsol": 6.21, "r2SCAN": 4.77, "RPBE": 4.39, "r2SCAN+rVV10": null}}, "peak_traction_GPa": {"with_guests": {"PBEsol": 33.2, "r2SCAN": 26.6, "RPBE": 24.8, "r2SCAN+rVV10": 28.2}, "clean": {"PBEsol": 41.0, "r2SCAN": 32.2, "RPBE": 30.2, "r2SCAN+rVV10": null}}, "cut": {"bonds_broken_in_the_cell": "16 Fe–Fe of 2.41 Å, 8 Fe–Fe of 2.79 Å", "outermost_atoms": "4 Fe on both faces", "gap_between_its_atomic_planes_ang": 1.39}, "perfect_crystal_PBEsol": {"space_group": "Im-3m (229)", "conventional_cell_to_which_the_indices_refer": {"a_ang": 2.788}, "atoms": [{"element": "Fe", "neighbours_ang": "8 Fe at 2.415, 6 Fe at 2.788", "bader_charge_e": 0.0, "moment_muB": 2.11}]}, "guest_in_the_crystal_PBEsol": {"distance_from_the_cut's_middle_ang": 0.75, "neighbours_ang": "8 Fe at 2.527, 4 Fe at 2.788, 2 Fe at 2.878", "bader_charge_e": 0.01, "moment_muB": -0.09, "expansion_along_the_normal_ang": 0.22, "starts_on_the_coarser_mesh": [{"start": "one of the search's", "ended": "as the one given"}], "structure": {"cell_ang": [[5.576, 0.0, 0.0], [0.0, 5.576, 0.0], [0.0, 0.0, 14.156]], "atoms_ang": ["Fe 1.350 -1.350 0.793", "Fe 2.788 -2.788 2.171", "Fe 4.179 -4.179 3.586", "Fe 5.576 -5.576 4.970", "Fe 6.969 -6.969 6.370", "Fe 8.364 -8.364 7.767", "Fe 9.755 -9.755 9.154", "Fe 11.152 -11.152 10.546", "Fe 12.503 -12.503 11.947", "Fe 1.350 1.350 0.793", "Fe 2.788 0.000 2.181", "Fe 4.179 -1.397 3.586", "Fe 5.576 -2.788 4.975", "Fe 6.969 -4.183 6.370", "Fe 8.364 -5.576 7.765", "Fe 9.755 -6.973 9.154", "Fe 11.152 -8.364 10.559", "Fe 12.503 -9.802 11.947", "Fe 13.940 -11.152 13.448", "Fe 4.226 -1.350 0.793", "Fe 5.576 -2.788 2.181", "Fe 6.973 -4.179 3.586", "Fe 8.364 -5.576 4.975", "Fe 9.759 -6.969 6.370", "Fe 11.152 -8.364 7.765", "Fe 12.549 -9.755 9.154", "Fe 13.940 -11.152 10.559", "Fe 15.378 -12.503 11.947", "Fe 16.728 -13.940 13.448", "Fe 4.226 1.350 0.793", "Fe 5.576 0.000 2.194", "Fe 6.973 -1.397 3.586", "Fe 8.364 -2.788 4.973", "Fe 9.759 -4.183 6.370", "Fe 11.152 -5.576 7.770", "Fe 12.549 -6.973 9.154", "Fe 13.940 -8.364 10.570", "Fe 15.378 -9.802 11.947", "Fe 16.728 -11.152 13.448", "Sb 13.940 -13.940 13.448"]}}, "guest_on_a_face_PBEsol": {"face": "upper", "height_over_the_host's_outermost_atom_ang": 0.48, "neighbours_ang": "4 Fe at 2.685, 4 Fe at 2.830, 1 Fe at 3.262", "bader_charge_e": -0.14, "moment_muB": -0.05, "work_function_eV": {"upper_face": 4.04, "lower_face": 4.02}, "moment_muB_per_cell": 88.62, "starts_on_the_coarser_mesh": [{"start": "one of the search's", "ended": "as the one given"}], "structure": {"cell_ang": [[5.576, 0.0, 0.0], [0.0, 5.576, 0.0], [0.0, 0.0, 25.0]], "atoms_ang": ["Fe 1.392 -1.392 6.260", "Fe 2.787 -2.787 7.627", "Fe 4.180 -4.180 9.048", "Fe 5.575 -5.575 10.442", "Fe 6.969 -6.969 11.826", "Fe 8.363 -8.363 13.220", "Fe 9.756 -9.756 14.608", "Fe 11.151 -11.151 16.006", "Fe 12.554 -12.554 17.421", "Fe 1.392 1.393 6.260", "Fe 2.787 0.001 7.628", "Fe 4.180 -1.394 9.048", "Fe 5.575 -2.787 10.438", "Fe 6.969 -4.181 11.826", "Fe 8.363 -5.575 13.220", "Fe 9.756 -6.971 14.608", "Fe 11.151 -8.363 15.998", "Fe 12.554 -9.748 17.421", "Fe 13.939 -11.151 18.775", "Fe 4.183 -1.392 6.260", "Fe 5.575 -2.787 7.628", "Fe 6.970 -4.180 9.048", "Fe 8.363 -5.575 10.438", "Fe 9.757 -6.969 11.826", "Fe 11.151 -8.363 13.220", "Fe 12.547 -9.756 14.608", "Fe 13.939 -11.151 15.998", "Fe 15.324 -12.554 17.421", "Fe 16.727 -13.939 18.775", "Fe 4.183 1.393 6.260", "Fe 5.575 0.001 7.630", "Fe 6.970 -1.394 9.048", "Fe 8.363 -2.787 10.438", "Fe 9.757 -4.181 11.826", "Fe 11.151 -5.575 13.220", "Fe 12.547 -6.971 14.608", "Fe 13.939 -8.363 15.997", "Fe 15.324 -9.748 17.421", "Fe 16.727 -11.151 18.721", "Sb 13.939 -13.939 19.259"]}}, "clean_slab_PBEsol": {"work_function_eV": 4.01, "moment_muB_per_cell": 92.47, "largest_move_from_the_crystal's_sites_ang": 0.01}, "rigid_opening_with_guests_PBEsol": {"columns": ["opening_ang", "energy_J_per_m2", "traction_GPa", "largest_moment_muB"], "rows": ["0 | 0.0 | -0.01 | 2.33", "0.25 | 0.343 | 24.0 | 2.52", "0.45 | 0.919 | 31.8 | 2.6", "0.59 | 1.38 | 33.2 | 2.63", "0.65 | 1.58 | 33.1 | 2.64", "0.9 | 2.367 | 27.8 | 2.69", "1.4 | 3.478 | 17.3 | 2.83", "2.2 | 4.452 | 7.8 | 2.89", "apart | 5.064 | – | 2.87"]}, "rigid_opening_clean_PBEsol": {"columns": ["opening_ang", "energy_J_per_m2", "traction_GPa", "largest_moment_muB"], "rows": ["0 | 0.0 | 0.3 | 2.11", "0.25 | 0.413 | 28.7 | 2.34", "0.45 | 1.104 | 38.9 | 2.47", "0.65 | 1.917 | 41.0 | 2.54", "0.9 | 2.909 | 36.9 | 2.6", "1.4 | 4.327 | 20.5 | 2.78", "2.2 | 5.454 | 9.22 | 2.89", "apart | 6.221 | – | 2.87"]}, "notes_on_the_results": {"doubts": ["r²SCAN+rVV10 gave no result for the clean crystal. Its run crashed, or ran out of time or memory."]}, "run_times": ["PBEsol relaxation of the crystal, in VASP (1 atoms): 169 s on 16 vCPUs (AMD EPYC).", "a search of cuts and their faces on the learned potential PET-OMat (10 atoms): 63 s on 16 vCPUs (AMD EPYC).", "PBEsol relaxation of a slab, in VASP (10 atoms): 388 s on 16 vCPUs (AMD EPYC).", "PBEsol relaxation of a slab, from a shake, in VASP (10 atoms): 1,661 s on 16 vCPUs (AMD EPYC).", "a search of faces in a wider cell on the learned potential PET-OMat (40 atoms): 202 s on 16 vCPUs (AMD EPYC).", "PBEsol relaxation of a slab, in VASP, 2 runs (40 atoms): 2,625 to 5,779 s each on 32 vCPUs (AMD EPYC).", "PBEsol relaxation of a slab, from a shake, in VASP (40 atoms): 18,763 s on 32 vCPUs (AMD EPYC).", "a search of a guest's sites on the learned potential PET-OMat (40 atoms): 85 s on 16 vCPUs (AMD EPYC).", "PBEsol single point of the closed cell, in VASP, 3 runs (40 atoms): 1,104 to 6,041 s each on 32 vCPUs (AMD EPYC, Intel Xeon).", "PBEsol single point of a slab, in VASP, 4 runs (40 atoms): 4,225 to 8,384 s each on 32 vCPUs (AMD EPYC).", "PBEsol single point of a partly opened cut, in VASP, 13 runs (40 atoms): 2,888 to 6,941 s each on 32 vCPUs (AMD EPYC).", "r²SCAN relaxation of the crystal, in VASP (1 atoms): 167 s on 16 vCPUs (AMD EPYC).", "r²SCAN single point of the closed cell, in VASP, 2 runs (40 atoms): 4,230 to 5,749 s each on 32 vCPUs (AMD EPYC).", "r²SCAN single point of a slab, in VASP, 4 runs (40 atoms): 5,481 to 35,090 s each on 32 vCPUs (AMD EPYC).", "r²SCAN single point of a partly opened cut, in VASP, 2 runs (40 atoms): 7,136 to 8,848 s each on 32 vCPUs (AMD EPYC, Intel Xeon).", "RPBE relaxation of the crystal, in VASP (1 atoms): 84 s on 16 vCPUs (AMD EPYC).", "RPBE single point of the closed cell, in VASP, 2 runs (40 atoms): 4,063 to 5,004 s each on 32 vCPUs (AMD EPYC).", "RPBE single point of a slab, in VASP, 4 runs (40 atoms): 8,030 to 10,576 s each on 32 vCPUs (AMD EPYC, Intel Xeon).", "RPBE single point of a partly opened cut, in VASP, 2 runs (40 atoms): 4,070 to 5,458 s each on 32 vCPUs (AMD EPYC, Intel Xeon).", "r²SCAN+rVV10 single point of the closed cell, in VASP, 2 runs (40 atoms): 5,513 to 6,451 s each on 32 vCPUs (AMD EPYC).", "a single point, in VASP, with no result as it passed its time limit: 36,004 s on 32 vCPUs (Intel Xeon).", "r²SCAN+rVV10 single point of a slab, in VASP, 3 runs (40 atoms): 11,238 to 15,346 s each on 32 vCPUs (AMD EPYC).", "r²SCAN+rVV10 single point of a partly opened cut, in VASP, 2 runs (40 atoms): 7,371 to 7,974 s each on 32 vCPUs (AMD EPYC).", "PBEsol relaxation of the crystal with its guest, in VASP (40 atoms): 4,227 s on 32 vCPUs (AMD EPYC)."]}